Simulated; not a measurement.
{"subject": "Segregation of Cu to the (10-11)[1-210] symmetric tilt boundary of Ru (hcp)", "series": ["Guests at the (10-11)[1-210] symmetric tilt boundary of Ru (hcp), in which the guest changes", "Cu at the grain boundaries of Ru (hcp), in which the boundary changes", "Cu at the (10-11)[1-210] symmetric tilt boundary of hcp metals, in which the host changes"], "method": "Plane-wave PAW r²SCAN, at a cutoff of 450 eV, with no spin–orbit coupling, zero-point energy or entropy. The periodic cell has 140 sites and one guest for every 0.66 nm² of the boundary, 8.3 Å from its images. Its size is fixed, and its second boundary, whose atoms are held, is 14.4 Å away. The learned potential PET-MAD proposed forms at the boundary from 19 starts. r²SCAN relaxed 4 of those forms, mostly the likeliest to be lowest. The perfect crystal, in a cell of 96 sites, was searched likewise. The starts had the guest both on sites and in holes, and an atom that it replaces goes to the perfect crystal. A guest beside a vacancy wasn't tried, and a large one may lie lower there. Relaxations ran to 0.015 eV/Å, looser than the program's default, on 6 k-points with a Gaussian smearing of 0.25 eV. Each energy is a single point on 29 k-points, at a smearing of 0.15 eV, with a search for lower electronic states, extrapolated to no smearing. In those the program solves a few k-points and interpolates to the rest, which isn't its default, and the search's trials take a coarser mesh. The other cells' meshes are about as dense. The other methods are such single points on r²SCAN's lowest structures, scaled to their own volume of Ru: PBEsol (360 eV, lengths × 0.9954) and RPBE (360 eV, lengths × 1.0116). Neighbours are an element's atoms up to 1.25 times as far as its nearest. A segregation energy is a form's energy less that of the guest's lowest form in the perfect crystal, so a negative one means that the boundary binds it. Whether the guest would dissolve or precipitate isn't tested.", "known_errors": "In our tests on 14 cases in metals, twice the area moved the lowest segregation energy by 0.04 eV on average (6% of the mean size, and at most 0.20 eV), and the change in the work of separation by 0.05 eV on average (5% of the mean size, and at most 0.39 eV). Harder searches on other potentials found a form over 0.05 eV lower, in the bulk or at the boundary, in none of 40 random cases, and on the faces in 1 of 40.", "lab_check": "This sort missed its lab check, of segregation energies in metals. Differences between guests' enthalpies in one metal were off by 0.43 eV, or 139% of their measured size. The median of three of our higher-energy boundaries stood for a polycrystal. Ours is the lowest site's energy at 0 K, while a measurement is made hot, and averages over many sites.", "clean_boundary": {"method": "r²SCAN", "crystal": "hcp", "disorientation_deg": 57.59, "energy_J_m2": 0.591, "excess_volume_A": 0.06, "work_of_separation_J_m2": 5.73, "roomiest_hole_radius_A": 1.89, "roomiest_hole_radius_in_the_bulk_A": 1.89, "repeat_in_coincidence_cells": 1, "found_by": "A search of 1,969 trials on interatomic potentials, ranked by the learned PET-MAD, varied the grains' slide, the boundary's number of atoms and its repeat, at the crystal's composition. r²SCAN relaxed the lowest candidates, and this is the lowest of those that ended soundly, or the simplest that ties with it."}, "in_the_perfect_crystal": [{"form": "in place of Ru", "r²SCAN": {"site_without_the_guest": {"neighbours": "12 Ru at a mean 2.67 Å", "Voronoi_volume_A3": 13.5}, "guest_to_neighbours_A": {"Ru": [2.65, 2.65, 2.65, 2.65, 2.65, 2.65, 2.71, 2.71, 2.71, 2.71, 2.71, 2.71]}, "guest_Voronoi_volume_A3": 13.6, "largest_move_of_the_host_A": 0.02, "guest_Bader_charge_e": 0.07}}], "at_the_boundary": [{"form": "in place of Ru, on the plane (the tightest site)", "such_places_per_nm2": 7.6, "r²SCAN": {"site_without_the_guest": {"neighbours": "11 Ru at a mean 2.61 Å", "Voronoi_volume_A3": 13.0}, "guest_to_neighbours_A": {"Ru": [2.54, 2.54, 2.61, 2.61, 2.61, 2.61, 2.62, 2.64, 2.64, 2.69, 2.69]}, "guest_Voronoi_volume_A3": 13.0, "largest_move_of_the_host_A": 0.05, "guest_Bader_charge_e": 0.03}}, {"form": "in place of Ru, 1.9 Å from the plane", "such_places_per_nm2": 15.21, "r²SCAN": {"site_without_the_guest": {"neighbours": "12 Ru at a mean 2.68 Å", "Voronoi_volume_A3": 13.6}, "guest_to_neighbours_A": {"Ru": [2.59, 2.61, 2.61, 2.68, 2.68, 2.68, 2.71, 2.71, 2.72, 2.72, 2.77, 2.77]}, "guest_Voronoi_volume_A3": 13.7, "largest_move_of_the_host_A": 0.06, "guest_Bader_charge_e": 0.06}}, {"form": "in place of Ru, 2.3 Å from the plane", "such_places_per_nm2": 15.21, "r²SCAN": {"site_without_the_guest": {"neighbours": "12 Ru at a mean 2.69 Å", "Voronoi_volume_A3": 13.7}, "guest_to_neighbours_A": {"Ru": [2.52, 2.62, 2.62, 2.62, 2.69, 2.69, 2.7, 2.7, 2.72, 2.73, 2.92, 2.92]}, "guest_Voronoi_volume_A3": 13.9, "largest_move_of_the_host_A": 0.04, "guest_Bader_charge_e": 0.08}}, {"form": "in place of Ru, on the plane (the roomiest site)", "such_places_per_nm2": 7.6, "r²SCAN": {"site_without_the_guest": {"neighbours": "13 Ru at a mean 2.75 Å", "Voronoi_volume_A3": 14.1}, "guest_to_neighbours_A": {"Ru": [2.61, 2.61, 2.61, 2.72, 2.72, 2.75, 2.75, 2.75, 2.75, 2.9, 2.9, 2.9, 2.9]}, "guest_Voronoi_volume_A3": 14.3, "largest_move_of_the_host_A": 0.04, "guest_Bader_charge_e": 0.09}}], "cohesion": {"method": "The cell is parted at the weakest cut that was found for the clean boundary (others may be as weak) by 13 Å of vacuum, with a dipole correction, and relaxed. The change in the work of separation is the guest's energy on the faces less that in its lowest form at the boundary (Rice and Wang's measure), so a positive one strengthens it and a negative one embrittles it. This is ideal brittle parting, with no plasticity, and it matters only as far as the guest gathers there. r²SCAN relaxed 3 of the potential's forms on the faces.", "lab_check": "This sort passed its lab check, of the sign of a guest's effect on cohesion in metals. Most of those measurements are loose, and the size of the change is unchecked.", "with_the_guest_in_its_lowest_form_on_or_just_under_either_face": {"form": "in place of Ru, in the outermost plane of a face", "r²SCAN": {"site_without_the_guest": {"neighbours": "8 Ru at a mean 2.63 Å"}, "guest_to_neighbours_A": {"Ru": [2.63, 2.64, 2.64, 2.65, 2.66, 2.66, 2.7, 2.7]}, "largest_move_of_the_host_A": 0.04, "guest_Bader_charge_e": 0.01, "change_in_work_function_eV": -0.02}, "change_in_work_of_separation_eV_per_guest": {"r²SCAN": -0.58, "PBEsol": -0.62, "RPBE": -0.64}, "at_this_coverage": {"r²SCAN": {"J_m2": -0.14, "percent_of_the_clean_work": -2.5}}}, "with_the_guest_left_where_that_cut_finds_it": "the same form"}, "structure": {"about": "The lowest form at the boundary, relaxed in r²SCAN, in Å, from the guest outwards. The boundary is normal to z.", "cell": [[6.76, -4.863, 0.0], [6.76, 4.863, 0.0], [0.0, 0.0, 28.861]], "atoms": "Cu 0.00 0.00 0.00; Ru 0.00 1.16 2.26; Ru 0.00 1.16 -2.26; Ru -1.36 -1.15 -1.90; Ru -1.36 -1.15 1.90; Ru 1.36 -1.15 -1.90; Ru 1.36 -1.15 1.90; Ru 0.00 -2.62 0.00; Ru -1.31 2.30 0.00; Ru 1.32 2.29 0.00; Ru -2.69 0.05 0.00; Ru 2.69 0.05 0.00; Ru -2.69 1.13 -2.28; Ru -2.70 1.13 2.27; Ru 2.70 1.13 -2.27; Ru 2.70 1.13 2.27; Ru -2.70 -2.57 0.00; Ru 2.70 -2.57 0.00; Ru 0.00 3.71 -1.87; Ru 0.00 3.71 1.87; Ru -1.35 0.01 -4.29; Ru -1.35 0.01 4.29; Ru 1.35 0.01 4.29; Ru 1.35 0.01 -4.29; Ru 0.00 -2.24 -3.97; Ru 0.00 -2.24 3.97; Ru -1.35 -3.73 2.27; Ru -1.35 -3.73 -2.27; Ru 1.35 -3.73 2.27; Ru 1.36 -3.73 -2.27; Ru -4.05 -1.14 -1.89; Ru -4.05 -1.14 1.89; Ru 4.05 -1.14 -1.89; Ru 4.05 -1.14 1.89; Ru -1.35 2.62 -3.97; Ru -1.35 2.62 3.97; Ru 1.35 2.62 -3.97; Ru 1.35 2.62 3.97; Ru -2.69 -2.23 -3.96; Ru -2.69 -2.23 3.96; Ru 2.69 -2.23 3.96; Ru 2.69 -2.23 -3.96; Ru -5.38 0.04 0.00; Ru 5.39 0.04 0.00; Ru -4.05 0.01 4.29; Ru -4.05 0.01 -4.29; Ru 4.06 0.01 4.29; Ru 4.06 0.01 -4.29; Ru 0.00 1.49 -6.01; Ru 0.00 1.49 6.01; Ru 0.00 -1.12 -6.36; Ru 0.00 -1.12 6.36; Ru 0.00 -4.85 -4.29; Ru 0.00 -4.85 4.29; Ru -2.70 1.50 -6.01; Ru -2.70 1.50 6.01; Ru 2.71 1.50 6.01; Ru 2.71 1.50 -6.01; Ru -2.70 -1.12 -6.35; Ru -2.70 -1.12 6.35; Ru 2.71 -1.12 -6.35; Ru 2.71 -1.12 6.35; Ru -1.35 -3.37 -6.01; Ru -1.35 -3.37 6.01; Ru 1.35 -3.37 -6.01; Ru 1.35 -3.37 6.01; Ru -1.35 3.74 6.36; Ru -1.35 3.74 -6.36; Ru 1.36 3.74 6.36; Ru 1.36 3.74 -6.36; Ru -1.35 0.37 8.06; Ru -1.35 0.37 -8.06; Ru 1.36 0.37 8.06; Ru 1.36 0.37 -8.06; Ru 0.00 2.61 -8.41; Ru 0.00 2.61 8.41; Ru -1.35 -2.25 -8.41; Ru -1.35 -2.25 8.41; Ru 1.36 -2.25 -8.41; Ru 1.36 -2.25 8.41; Ru -4.05 0.37 8.06; Ru -4.05 0.37 -8.06; Ru 4.06 0.37 -8.06; Ru 4.06 0.37 8.06; Ru -2.70 2.61 -8.41; Ru -2.70 2.61 8.41; Ru 2.71 2.61 -8.41; Ru 2.71 2.61 8.41; Ru 0.00 -4.49 8.06; Ru 0.00 -4.49 -8.06; Ru 0.00 -0.76 -10.13; Ru 0.00 -0.76 10.13; Ru -2.70 -0.76 -10.13; Ru -2.70 -0.76 10.13; Ru 2.71 -0.76 -10.13; Ru 2.71 -0.76 10.13; Ru -1.35 1.48 10.45; Ru -1.35 1.48 -10.45; Ru 1.36 1.48 10.45; Ru 1.36 1.48 -10.45; Ru 0.00 -3.38 -10.45; Ru 0.00 -3.38 10.45; Ru -4.05 1.48 -10.45; Ru -4.05 1.48 10.45; Ru 4.06 1.48 10.45; Ru 4.06 1.48 -10.45; Ru -5.40 -0.76 -10.13; Ru -5.40 -0.76 10.13; Ru 5.41 -0.76 -10.13; Ru 5.41 -0.76 10.13; Ru -1.35 -1.89 -12.15; Ru -1.35 -1.89 12.15; Ru 1.36 -1.89 -12.15; Ru 1.36 -1.89 12.15; Ru 0.00 2.97 -12.15; Ru 0.00 2.97 12.15; Ru 0.01 0.40 -12.55; Ru 0.01 0.40 12.55; Ru -2.70 0.40 -12.55; Ru -2.70 0.40 12.55; Ru 2.71 0.40 -12.55; Ru 2.71 0.40 12.55; Ru -4.05 -1.89 -12.15; Ru -4.05 -1.89 12.15; Ru 4.06 -1.89 -12.15; Ru 4.06 -1.89 12.15; Ru -5.40 0.40 -12.55; Ru -5.40 0.40 12.55; Ru 5.41 0.40 -12.55; Ru 5.41 0.40 12.55; Ru -1.35 -0.80 14.43; Ru 1.36 -0.80 14.43; Ru -1.35 1.82 14.43; Ru 1.36 1.82 14.43; Ru 0.01 -3.04 14.43; Ru 0.01 4.06 14.43; Ru -4.05 -0.80 14.43; Ru 4.06 -0.80 14.43; Ru -4.05 1.82 14.43; Ru 4.06 1.82 14.43"}, "run_times": ["relaxations with the learned potential PET-MAD, which propose the guest's sites, 3 runs (96 to 140 atoms): 216 to 255 s each on 16 vCPUs (AMD EPYC).", "r²SCAN relaxation, 9 runs (96 to 140 atoms): 79 to 531 s each on 8 vCPUs (AMD EPYC).", "r²SCAN single point, with a search for lower electronic states, in the DFT code, 2 runs (96 atoms): 659 to 863 s each on 8 vCPUs (AMD EPYC).", "PBEsol stresses of the perfect crystal, for its lattice, in the DFT code (2 atoms): 13 s on 16 vCPUs (AMD EPYC).", "PBEsol single point, with a search for lower electronic states, in the DFT code, 2 runs (96 atoms): 295 to 417 s each on 8 vCPUs (AMD EPYC).", "RPBE stresses of the perfect crystal, for its lattice, in the DFT code (2 atoms): 13 s on 16 vCPUs (AMD EPYC).", "RPBE single point, with a search for lower electronic states, in the DFT code, 2 runs (96 atoms): 255 to 420 s each on 8 vCPUs (AMD EPYC).", "r²SCAN single point, with a search for lower electronic states, in the DFT code, 3 runs (140 atoms): 46 to 48 s each on one H100.", "r²SCAN single point, with a search for lower electronic states, in the DFT code, 5 runs (140 atoms): 48 to 92 s each on one H200.", "PBEsol single point, with a search for lower electronic states, in the DFT code, 4 runs (140 atoms): 20 to 44 s each on one H200.", "RPBE single point, with a search for lower electronic states, in the DFT code, 4 runs (140 atoms): 23 to 36 s each on one H200.", "r²SCAN relaxation (140 atoms): 17 s on one H100.", "r²SCAN relaxation, 4 runs (140 to 141 atoms): 14 to 19 s each on one H200."]}